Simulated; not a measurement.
{"subject": "Segregation of Mo to the Σ5 (210)[001] symmetric tilt boundary of Cu (fcc)", "series": ["Guests at the Σ5 (210)[001] symmetric tilt boundary of Cu (fcc), in which the guest changes", "Mo at the grain boundaries of Cu (fcc), in which the boundary changes", "Mo at the Σ5 (210)[001] symmetric tilt boundary of fcc metals, in which the host changes"], "method": "Plane-wave PAW r²SCAN, at a cutoff of 450 eV, with no spin–orbit coupling, zero-point energy or entropy. The periodic cell has 180 sites and one guest for every 0.86 nm² of the boundary, 8.8 Å from its images. Its size is fixed, and its second boundary, whose atoms are held, is 12.3 Å away. The learned potential PET-MAD proposed forms at the boundary from 20 starts. r²SCAN relaxed 6 of those forms, mostly the likeliest to be lowest. The perfect crystal, in a cell of 108 sites, was searched likewise. The starts had the guest both on sites and in holes, and an atom that it replaces goes to the perfect crystal. A guest beside a vacancy wasn't tried, and a large one may lie lower there. Relaxations ran to 0.015 eV/Å, looser than the program's default, on 4 k-points with a Gaussian smearing of 0.25 eV. Each energy is a single point on 27 k-points, at a smearing of 0.15 eV, with a search for lower electronic states, extrapolated to no smearing. In those the program solves a few k-points and interpolates to the rest, which isn't its default, and the search's trials take a coarser mesh. The other cells' meshes are about as dense. The other methods are such single points on r²SCAN's lowest structures, scaled to their own volume of Cu: PBEsol (360 eV, lengths × 0.9964) and RPBE (360 eV, lengths × 1.0269). Neighbours are an element's atoms up to 1.25 times as far as its nearest. A segregation energy is a form's energy less that of the guest's lowest form in the perfect crystal, so a negative one means that the boundary binds it. Whether the guest would dissolve or precipitate isn't tested.", "known_errors": "In our tests on 14 cases in metals, twice the area moved the lowest segregation energy by 0.04 eV on average (6% of the mean size, and at most 0.20 eV), and the change in the work of separation by 0.05 eV on average (5% of the mean size, and at most 0.39 eV). Harder searches on other potentials found a form over 0.05 eV lower, in the bulk or at the boundary, in none of 40 random cases, and on the faces in 1 of 40.", "lab_check": "This sort missed its lab check, of segregation energies in metals. Differences between guests' enthalpies in one metal were off by 0.43 eV, or 139% of their measured size. The median of three of our higher-energy boundaries stood for a polycrystal. Ours is the lowest site's energy at 0 K, while a measurement is made hot, and averages over many sites.", "clean_boundary": {"method": "r²SCAN", "crystal": "fcc", "sigma": 5, "disorientation_deg": 36.87, "energy_J_m2": 0.999, "excess_volume_A": 0.35, "work_of_separation_J_m2": 2.86, "roomiest_hole_radius_A": 2.02, "roomiest_hole_radius_in_the_bulk_A": 1.79, "repeat_in_coincidence_cells": 1, "found_by": "A search of 1,082 trials on interatomic potentials, ranked by the learned PET-MAD, varied the grains' slide, the boundary's number of atoms and its repeat, at the crystal's composition. r²SCAN relaxed the lowest candidates, and this is the lowest of those that ended soundly, or the simplest that ties with it."}, "in_the_perfect_crystal": [{"form": "in place of Cu", "r²SCAN": {"site_without_the_guest": {"neighbours": "12 Cu at a mean 2.53 Å", "Voronoi_volume_A3": 11.4}, "guest_to_neighbours_A": {"Cu": [2.57, 2.57, 2.57, 2.57, 2.57, 2.57, 2.57, 2.57, 2.57, 2.57, 2.57, 2.57]}, "guest_Voronoi_volume_A3": 12.0, "largest_move_of_the_host_A": 0.05, "guest_Bader_charge_e": 0.55, "guest_Hirshfeld_moment_muB": 0.0}, "PBEsol": {"guest_Hirshfeld_moment_muB": 0.0}, "RPBE": {"guest_Hirshfeld_moment_muB": 0.0}}], "at_the_boundary": [{"form": "in place of Cu, on the plane (the roomiest site)", "such_places_per_nm2": 7.0, "r²SCAN": {"site_without_the_guest": {"neighbours": "12 Cu at a mean 2.63 Å", "Voronoi_volume_A3": 13.3}, "guest_to_neighbours_A": {"Cu": [2.63, 2.63, 2.64, 2.65, 2.68, 2.68, 2.68, 2.68, 2.69, 2.69, 2.72, 2.72]}, "guest_Voronoi_volume_A3": 14.0, "largest_move_of_the_host_A": 0.1, "guest_Bader_charge_e": 0.62, "guest_Hirshfeld_moment_muB": 1.4, "segregation_energy_eV": -0.39}, "PBEsol": {"guest_Hirshfeld_moment_muB": 0.0}, "RPBE": {"guest_Hirshfeld_moment_muB": 0.98}}, {"form": "in place of Cu, 1.7 Å from the plane", "such_places_per_nm2": 13.99, "r²SCAN": {"site_without_the_guest": {"neighbours": "11 Cu at a mean 2.55 Å", "Voronoi_volume_A3": 12.5}, "guest_off_that_site_A": 0.36, "guest_to_neighbours_A": {"Cu": [2.51, 2.52, 2.57, 2.62, 2.63, 2.64, 2.7, 2.7, 2.76, 2.78, 2.86, 3.04]}, "guest_Voronoi_volume_A3": 13.8, "largest_move_of_the_host_A": 0.29, "guest_Bader_charge_e": 0.63, "guest_Hirshfeld_moment_muB": 1.17, "segregation_energy_eV": -0.34}}, {"form": "in place of Cu, 2.6 Å from the plane", "such_places_per_nm2": 13.99, "r²SCAN": {"site_without_the_guest": {"neighbours": "12 Cu at a mean 2.53 Å", "Voronoi_volume_A3": 11.5}, "guest_to_neighbours_A": {"Cu": [2.52, 2.52, 2.57, 2.57, 2.58, 2.59, 2.6, 2.6, 2.61, 2.62, 2.62, 2.63]}, "guest_Voronoi_volume_A3": 12.2, "largest_move_of_the_host_A": 0.12, "guest_Bader_charge_e": 0.56, "guest_Hirshfeld_moment_muB": 0.0, "segregation_energy_eV": -0.17}}, {"form": "in place of Cu, 3.4 Å from the plane (the tightest site)", "such_places_per_nm2": 13.99, "r²SCAN": {"site_without_the_guest": {"neighbours": "12 Cu at a mean 2.53 Å", "Voronoi_volume_A3": 11.4}, "guest_to_neighbours_A": {"Cu": [2.48, 2.55, 2.56, 2.56, 2.57, 2.57, 2.57, 2.58, 2.6, 2.6, 2.63, 2.63]}, "guest_Voronoi_volume_A3": 12.1, "largest_move_of_the_host_A": 0.12, "guest_Bader_charge_e": 0.56, "guest_Hirshfeld_moment_muB": 0.0, "segregation_energy_eV": -0.07}}, {"form": "on a site of Cu, whose atom it has pushed into a hole, on the plane", "such_places_per_nm2": 7.0, "r²SCAN": {"site_without_the_guest": {"neighbours": "12 Cu at a mean 2.63 Å", "Voronoi_volume_A3": 13.3}, "guest_to_neighbours_A": {"Cu": [2.56, 2.65, 2.65, 2.65, 2.66, 2.66, 2.66, 2.72, 2.72, 2.72, 2.72, 2.74, 2.74]}, "guest_Voronoi_volume_A3": 13.5, "largest_move_of_the_host_but_for_the_pushed_atom_A": 0.45, "guest_Bader_charge_e": 0.62, "guest_Hirshfeld_moment_muB": 1.07, "segregation_energy_eV": -0.05}}, {"form": "in place of Cu, 1.1 Å from the plane", "such_places_per_nm2": 13.99, "r²SCAN": {"site_without_the_guest": {"neighbours": "10 Cu at a mean 2.49 Å", "Voronoi_volume_A3": 11.8}, "guest_to_neighbours_A": {"Cu": [2.34, 2.51, 2.51, 2.55, 2.57, 2.57, 2.61, 2.61, 2.71, 2.71]}, "guest_Voronoi_volume_A3": 13.1, "largest_move_of_the_host_A": 0.35, "guest_Bader_charge_e": 0.56, "guest_Hirshfeld_moment_muB": 0.0, "segregation_energy_eV": 0.15}}], "lowest_form": {"segregation_energy_eV": {"r²SCAN": -0.39, "PBEsol": -0.36, "RPBE": -0.2}, "agreement": "The methods agree on the sign. In r²SCAN, PBEsol and RPBE the boundary binds the guest. They span 0.19 eV, or 49% of the largest."}, "cohesion": {"method": "The cell is parted at the weakest cut that was found for the clean boundary (others may be as weak) by 13 Å of vacuum, with a dipole correction, and relaxed. The change in the work of separation is the guest's energy on the faces less that in its lowest form at the boundary (Rice and Wang's measure), so a positive one strengthens it and a negative one embrittles it. This is ideal brittle parting, with no plasticity, and it matters only as far as the guest gathers there. r²SCAN relaxed 5 of the potential's forms on the faces.", "lab_check": "This sort passed its lab check, of the sign of a guest's effect on cohesion in metals. Most of those measurements are loose, and the size of the change is unchecked.", "with_the_guest_in_its_lowest_form_on_or_just_under_either_face": {"form": "in place of Cu, 2.2 Å beneath the outermost plane of a face", "r²SCAN": {"site_without_the_guest": {"neighbours": "12 Cu at a mean 2.52 Å", "Voronoi_volume_A3": 11.3}, "guest_to_neighbours_A": {"Cu": [2.45, 2.56, 2.57, 2.57, 2.57, 2.58, 2.58, 2.58, 2.59, 2.59, 2.6, 2.62]}, "guest_Voronoi_volume_A3": 12.0, "largest_move_of_the_host_A": 0.14, "guest_Bader_charge_e": 0.59, "guest_Hirshfeld_moment_muB": 0.0, "change_in_work_function_eV": -0.07, "segregation_energy_eV": -0.43}, "PBEsol": {"guest_Hirshfeld_moment_muB": 0.0}, "RPBE": {"guest_Hirshfeld_moment_muB": 0.0}, "change_in_work_of_separation_eV_per_guest": {"r²SCAN": -0.04, "PBEsol": -0.06, "RPBE": -0.18}, "at_this_coverage": {"r²SCAN": {"J_m2": -0.01, "percent_of_the_clean_work": -0.3}}, "agreement": "In PBEsol and RPBE it lowers the work of separation of the boundary. In r²SCAN the value is within 0.05 eV of zero. They span 0.14 eV, or 78% of the largest."}, "with_the_guest_left_where_that_cut_finds_it": {"form": "in place of Cu, 0.3 Å beyond the outermost plane of a face", "r²SCAN": {"site_without_the_guest": {"neighbours": "6 Cu at a mean 2.46 Å"}, "guest_off_that_site_A": 0.34, "guest_to_neighbours_A": {"Cu": [2.62, 2.62, 2.65, 2.65, 2.66, 2.68]}, "largest_move_of_the_host_A": 0.07, "guest_Bader_charge_e": 0.47, "guest_Hirshfeld_moment_muB": 3.46, "change_in_work_function_eV": -0.17, "segregation_energy_eV": 0.39}, "PBEsol": {"guest_Hirshfeld_moment_muB": 2.92}, "RPBE": {"guest_Hirshfeld_moment_muB": 3.39}, "change_in_work_of_separation_eV_per_guest": {"r²SCAN": 0.78, "PBEsol": 1.41, "RPBE": 1.07}, "at_this_coverage": {"r²SCAN": {"J_m2": 0.15, "percent_of_the_clean_work": 5.1}}, "agreement": "The methods agree on the sign. In r²SCAN, PBEsol and RPBE it raises the work of this parting, which isn't the easiest. They span 0.63 eV, or 45% of the largest."}}, "structure": {"about": "The lowest form at the boundary, relaxed in r²SCAN, in Å, from the guest outwards. The boundary is normal to z.", "cell": [[10.727, 0.0, 0.0], [3.576, 7.995, 0.0], [0.0, 0.0, 24.686]], "atoms": "Mo 0.00 0.00 0.00; Cu -1.82 1.51 -1.15; Cu -1.82 1.52 1.15; Cu 1.83 1.52 1.15; Cu 1.84 1.52 -1.15; Cu 1.82 -0.90 1.75; Cu -1.82 -0.90 1.75; Cu -1.81 -0.91 -1.75; Cu 1.82 -0.90 -1.75; Cu 0.01 0.68 -2.60; Cu 0.00 0.68 2.60; Cu 0.00 -2.47 1.14; Cu 0.01 -2.47 -1.14; Cu 0.01 3.07 -1.63; Cu 0.01 3.08 1.63; Cu -3.55 -0.06 0.00; Cu 3.56 -0.06 0.00; Cu 0.00 -1.69 3.42; Cu 0.00 -1.69 -3.42; Cu 1.83 3.94 0.00; Cu -1.81 3.96 0.00; Cu -3.59 0.66 -2.59; Cu -3.59 0.67 2.59; Cu 3.60 0.66 2.59; Cu 3.60 0.66 -2.59; Cu -1.79 2.30 -3.41; Cu -1.79 2.31 3.41; Cu 1.80 2.30 3.41; Cu 1.80 2.30 -3.42; Cu 3.58 -2.49 1.13; Cu -3.57 -2.50 1.13; Cu 3.58 -2.49 -1.14; Cu -3.57 -2.50 -1.14; Cu -1.79 -0.11 4.19; Cu -1.79 -0.11 -4.19; Cu 1.80 -0.11 4.18; Cu 1.80 -0.11 -4.19; Cu 1.79 -3.32 2.58; Cu 1.79 -3.32 -2.58; Cu -1.79 -3.35 2.56; Cu -1.78 -3.35 -2.56; Cu -3.59 3.11 -1.70; Cu -3.60 3.11 1.69; Cu 3.60 3.11 1.71; Cu 3.61 3.11 -1.71; Cu 0.00 1.49 4.99; Cu 0.01 1.49 -4.99; Cu -3.59 -1.71 3.42; Cu -3.59 -1.71 -3.42; Cu 3.60 -1.70 3.42; Cu 3.60 -1.70 -3.42; Cu 0.00 3.87 -4.16; Cu -5.36 -0.90 1.67; Cu -5.35 -0.91 -1.67; Cu 0.00 3.88 4.16; Cu 5.36 1.51 1.13; Cu 5.37 1.50 -1.13; Cu -1.79 -2.51 4.97; Cu -1.78 -2.51 -4.97; Cu 1.79 -2.51 4.98; Cu 1.80 -2.51 -4.98; Cu 0.00 -0.90 5.79; Cu 0.01 -0.91 -5.79; Cu -3.57 1.49 -4.99; Cu -3.58 1.49 4.98; Cu 3.59 1.49 4.98; Cu 3.59 1.49 -4.98; Cu 5.36 3.96 0.00; Cu -3.57 3.88 4.17; Cu -3.57 3.88 -4.17; Cu 3.58 3.89 4.17; Cu 3.58 3.89 -4.17; Cu 5.37 2.31 3.41; Cu 5.37 2.30 -3.41; Cu -5.36 -0.12 4.18; Cu -5.35 -0.12 -4.18; Cu -1.78 3.09 -5.79; Cu -1.78 3.09 5.79; Cu 1.79 3.09 5.79; Cu 1.79 3.09 -5.79; Cu -5.36 -3.34 2.56; Cu -5.36 -3.35 -2.56; Cu -1.78 0.69 6.57; Cu -1.78 0.69 -6.58; Cu 1.80 0.69 6.57; Cu 1.80 0.69 -6.58; Cu -3.57 -0.91 5.79; Cu -3.57 -0.91 -5.79; Cu 3.58 -0.91 5.80; Cu 3.59 -0.91 -5.80; Cu 0.00 -3.30 6.56; Cu 0.00 -3.31 -6.57; Cu 0.01 2.30 7.39; Cu 0.01 2.30 -7.39; Cu -5.36 -2.52 4.99; Cu -5.36 -2.52 -4.99; Cu -1.78 -1.70 7.38; Cu -1.78 -1.70 -7.38; Cu 1.80 -1.70 7.38; Cu 1.80 -1.70 -7.38; Cu -3.56 -3.31 6.57; Cu -3.56 -3.31 -6.57; Cu 3.58 -3.31 6.57; Cu 3.58 -3.31 -6.57; Cu 0.01 -0.10 8.19; Cu 0.01 -0.10 -8.19; Cu 5.37 3.10 5.79; Cu 5.37 3.09 -5.79; Cu 5.37 0.69 6.57; Cu -3.57 2.30 7.38; Cu 5.37 0.69 -6.57; Cu -3.57 2.30 -7.38; Cu 3.58 2.30 7.38; Cu 3.58 2.30 -7.38; Cu -3.57 -0.10 8.19; Cu -3.57 -0.10 -8.19; Cu 3.58 -0.10 8.19; Cu 3.58 -0.10 -8.19; Cu -1.78 1.48 8.95; Cu 1.80 1.48 8.94; Cu -1.78 1.48 -8.95; Cu -1.78 3.90 8.19; Cu 1.80 1.48 -8.95; Cu -1.78 3.90 -8.19; Cu 1.80 3.90 8.19; Cu 1.80 3.90 -8.19; Cu -5.36 -1.70 7.38; Cu -5.35 -1.70 -7.38; Cu 0.01 -2.52 8.94; Cu 0.01 -2.52 -8.94; Cu -3.57 -2.52 8.94; Cu -3.57 -2.52 -8.94; Cu 3.58 -2.52 8.94; Cu 3.58 -2.52 -8.94; Cu -1.78 -0.88 9.78; Cu 1.79 -0.88 9.78; Cu -1.78 -0.88 -9.79; Cu 1.80 -0.88 -9.78; Cu 0.01 3.12 9.79; Cu 0.01 3.12 -9.79; Cu 5.37 1.48 8.94; Cu 5.37 1.48 -8.95; Cu 5.37 3.90 8.19; Cu 5.37 3.90 -8.19; Cu 0.01 0.69 10.67; Cu 0.01 0.69 -10.67; Cu -3.57 3.12 9.78; Cu -3.57 3.12 -9.79; Cu 3.58 3.12 9.78; Cu 3.58 3.12 -9.79; Cu -5.36 -0.88 9.78; Cu -5.36 -0.88 -9.79; Cu -3.57 0.69 10.67; Cu -3.57 0.69 -10.67; Cu 3.58 0.69 10.67; Cu 3.58 0.69 -10.67; Cu -1.78 -3.31 10.67; Cu -1.78 -3.31 -10.67; Cu 1.80 -3.31 10.67; Cu 1.80 -3.31 -10.67; Cu 0.01 -1.72 11.21; Cu 0.01 -1.72 -11.21; Cu -1.78 2.28 11.21; Cu -1.78 2.28 -11.21; Cu 1.80 2.28 11.21; Cu 1.80 2.28 -11.21; Cu -3.57 -1.72 11.21; Cu -3.57 -1.72 -11.21; Cu 3.58 -1.72 11.21; Cu 3.58 -1.72 -11.21; Cu -5.36 -3.31 10.67; Cu -5.36 -3.31 -10.67; Cu -1.78 -0.18 12.34; Cu 1.80 -0.18 12.34; Cu 5.37 2.28 11.21; Cu 5.37 2.28 -11.21; Cu 0.01 3.82 12.34; Cu -3.57 3.82 12.34; Cu 3.58 3.82 12.34; Cu -5.36 -0.18 12.34"}, "run_times": ["relaxations with the learned potential PET-MAD, which propose the guest's sites, 3 runs (108 to 180 atoms): 74 to 314 s each on 16 vCPUs (AMD EPYC, Intel Xeon).", "r²SCAN relaxation, 5 runs (108 to 180 atoms): 95 to 525 s each on 8 vCPUs (AMD EPYC).", "r²SCAN single point, with a search for lower electronic states, in the DFT code (108 atoms): 354 s on 16 vCPUs (AMD EPYC).", "r²SCAN single point, with a search for lower electronic states, in the DFT code, 3 runs (108 to 180 atoms): 47 to 94 s each on one H100.", "PBEsol stresses of the perfect crystal, for its lattice, in the DFT code (1 atoms): 4 s on 16 vCPUs (AMD EPYC).", "PBEsol single point, with a search for lower electronic states, in the DFT code, 2 runs (108 atoms): 319 to 643 s each on 8 vCPUs (AMD EPYC).", "RPBE stresses of the perfect crystal, for its lattice, in the DFT code (1 atoms): 5 s on 16 vCPUs (AMD EPYC).", "RPBE single point, with a search for lower electronic states, in the DFT code, 2 runs (108 atoms): 466 to 953 s each on 8 vCPUs (AMD EPYC).", "r²SCAN relaxation, 13 runs (180 to 181 atoms): 12 to 31 s each on one H200.", "r²SCAN relaxation (180 atoms): 24 s on one H100.", "r²SCAN single point, with a search for lower electronic states, in the DFT code, 8 runs (180 to 181 atoms): 43 to 85 s each on one H200.", "PBEsol single point, with a search for lower electronic states, in the DFT code (180 atoms): 34 s on one H100.", "PBEsol single point, with a search for lower electronic states, in the DFT code, 3 runs (180 atoms): 28 to 46 s each on one H200.", "RPBE single point, with a search for lower electronic states, in the DFT code, 3 runs (180 atoms): 38 to 46 s each on one H200.", "RPBE single point, with a search for lower electronic states, in the DFT code (180 atoms): 31 s on one H100.", "PBEsol single point, with a search for lower electronic states, in the DFT code (180 atoms): 823 s on 16 vCPUs (AMD EPYC).", "RPBE single point, with a search for lower electronic states, in the DFT code (180 atoms): 585 s on 16 vCPUs (AMD EPYC)."]}